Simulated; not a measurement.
{"film": "amorphous Ga–Sn–Zn oxide (Ga:Sn:Zn = 1:2:4)", "defect": "an oxygen vacancy", "series": "Oxygen vacancies in amorphous Ga–Sn–Zn oxide (Ga:Sn:Zn = 1:2:4), from site to site", "method": "Plane-wave PAW DFT in our DFT code, at the one k-point (¼, ¼, ¼) and at the film's own fixed lattice. r²SCAN found the structures, with the middle of a smooth cutoff at 330 eV in the searches and then at 540 eV. HSE06, DD-PBE0 and HISS are single points at those structures, at 510 eV. DD-PBE0 has 1/ε∞ = 0.275 of exact exchange, by the film's calculated ε∞, and HISS is a double range-separated hybrid. An even number of electrons was relaxed without spin, and then tested for a lower magnetic state in r²SCAN, but in the hybrids only at saddles with a narrow gap. \"HSE06, relaxed\" is no single point, but has each structure converged again in HSE06. At each charge DFT relaxed starting structures about the site, and for a full shell that stayed there a learned potential proposed more. The lowest form at the site was taken, which needn't be the lowest in the cell. Where hops were searched, it then settled, step by step, into any lower minimum that it reaches with its electrons kept, either over less than 0.2 eV or, if that minimum is no hop away, by a way no higher than its lowest hop. Values are for the settled form unless they say otherwise. A vacancy lies at that O site of the perfect film which is left over when all O are matched to those by the least movement, so it can move while trapped electrons stay on some of the same metals. An ionised one often settles at another site, and its main level then includes that move. Annealing, which wasn't done, would let an ionised one find lower sites and the glass close up further about it, and so raise its levels. Where no other start held two electrons, some moved metals or an O by 1 to 3 Å to make room for them, and how fast such a form arises is unknown. A hop moves an O or H by over 1.5 Å to another site, or changes what an H is bonded to. It keeps any trapped electrons at every minimum and saddle on its way, and in r²SCAN has a barrier back of at least 0.15 eV. Its barrier is r²SCAN's highest saddle over the start, with no zero-point energy or correction for images. Where it has several, those within 0.1 eV of that one were tested too, and some lower ones, as where its prefactor is large. Its rate adds the waiting time over any of them that lengthens the wait by a quarter or more in some method. An untested one may still be the slowest. A rate is along that one way, and counts no time in any minimum but the start. A hop's end may fall further. A single hop may be undone, so these aren't the activation energies of diffusion. Climbing-image nudged elastic bands (NEBs) ran towards the likeliest neighbouring minima. A saddle was sought at each hump, and any that converged was relaxed down both sides, until saddles, or NEBs with no hump, joined the two ends, or a few rounds had run. The lowest hops found are given, with each sort of end in turn. Rates are from harmonic transition-state theory with quantum modes and no thermal expansion, times Skodje and Truhlar's tunnelling factor for a parabolic barrier. A prefactor is one saddle's rate divided by exp(−barrier/kT), so it includes the zero-point energy, which the barrier leaves out. Every method's rate has r²SCAN's prefactor, in which any other mode within 15 cm⁻¹ of zero counts as 15. The modes are the whole cell's, at the lower cutoff. Structures and charges are r²SCAN's. A metal counts as bonded to O and to H within 2.35 and 2.2 Å for Ga, 2.6 and 2.35 Å for Sn and 2.5 and 2.25 Å for Zn. A bond to O is broken or made if it passes that by 0.15 Å on both sides. Coordinates are in Å from the O, the vacant site, the H or the middle of two H.", "film's_making": "The film is modelled by 6 cubic and periodic cells of 165 atoms, with no surface and no hydrogen of their own. They're fully oxidised (Ga at +3, Sn at +4, Zn at +2), so no cation dopes them, and they have no carriers. A learned potential cooled each from a melt, at 30 K/ps from 1,900 to 700 K, at no pressure. Its cations began mixed at random, and cells so small can't show whether they would separate. r²SCAN relaxed the cells to zero pressure, though a cube keeps a shear stress, mostly of 1 to 2 GPa, and aged them: it put a vacancy (neutral, and +2) or a proton at each O, or a hydride beside each metal atom, relaxed, undid that and relaxed again, and kept forms that were over 0.04 eV lower with no O–O or metal–metal bond. A wider search can still find lower ones. A sputtered or ALD film isn't made so, and its structure may differ.", "known_errors": "A random sample of defects was repeated, across some tens of amorphous oxides of In or Sn with various other cations. At the same structures, 55 r²SCAN barriers differed in VASP by 0.04 eV (root mean square; 5% of their mean). Against the RPA at the same structures, 227 barriers differed by 14% of their mean in r²SCAN, 8% in HSE06, 7% in DD-PBE0 and 18% in HISS (root mean squares). On average r²SCAN's were 7% lower, and HISS's 7% higher. The following tests are of the same methods in amorphous In–Ga–Zn oxides, and not in this film. At 34 sites r²SCAN's search was repeated with twice the effort and another seed. Of their 50 lowest barriers, 37 stayed within 0.05 eV. The rest moved by a median of 24%, and three several-fold, mostly as the defect began in another form. At the full cutoff and with opposite finite differences, 12 hops' r²SCAN prefactors moved by 0.08 of a decade (root mean square; 20%), but the harmonic approximation itself wasn't tested. Converged again in cells eight times as large, in r²SCAN at the lower cutoff, 61 barriers moved by 0.10 eV (root mean square; 12% of their mean), and most where the defect rearranges the film widely. Nine more had saddles whose filled level lay over r²SCAN's conduction edge or within 0.3 eV of it, and at least four of those ionised. Even with their electrons kept at the defect, the nine fell by 25% on average (17% in HSE06 at those structures), and two by over 75%. ", "lab_check": "Nothing that this method gives for defects in this film has been checked against measurements. Against six measured amorphous oxides with Sn or Mg, HSE06's gaps were on average 31% too narrow, and HISS's and DD-PBE0's 12 and 15% off (root mean squares). What follows is of the same method in oxides of In, Ga and Zn alone. We found no measured barrier or rate that is known to be this defect's, so these values are unchecked. Models of films' anneals and transistors' drift that were built on like calculations have missed their tests against measurements.", "cell": {"atoms": "Ga10 Sn20 Zn40 O95", "side_Å": 12.61, "film's_density_g/cm³": 5.86}, "site": "cell 2, site 145 (SnZn3), an O that was chosen at random, apart from its cell's others", "charges": [{"charge": "+2", "start": {"vacant_O_site_in_the_perfect_film": {"its_metals_(and_how_many_O_each_has)": "Zn at 1.98 Å (4 O), Zn at 1.98 Å (5 O), Zn at 2.09 Å (5 O), Sn at 2.10 Å (6 O)", "Bader_charge_e": -1.29, "electron's_potential_energy_over_the_mean_at_O_eV": 0.26}}, "search": "13 relaxations at neighbouring places, 22 NEBs and 23 saddles", "hops": [{"hop": "the vacancy moves", "saddles_on_the_way": 1, "at_the_highest": "a rearrangement on the way", "film's_change": {"furthest_move": "O by 2.96 Å", "move_over_0.5_Å": "1 O and 1 Zn", "bonds_broken": "1 Ga–O, 1 Sn–O and 2 Zn–O", "bonds_made": "1 Sn–O and 2 Zn–O"}, "saddle": {"its_unstable_mode_moves_most": "O", "moving_O's_metals": "Zn at 1.86 Å (4 O), Sn at 2.00 Å (6 O)", "atoms_within_3.5_Å_of_the_moving_O_xyz": "O 0.00 0.00 0.00; Zn -1.34 -0.41 1.22; Sn -0.42 0.50 -1.89; O 1.26 1.86 1.53; O 0.98 -0.93 -2.37; O -2.05 -1.94 0.29; Zn -0.30 -2.84 0.23; Sn 2.32 0.20 1.68; O 1.29 1.66 -2.01; O 2.85 0.70 -0.18; Ga 1.77 2.33 -0.24; O -2.04 -0.71 -2.39; O -2.93 0.69 1.39", "imaginary_wavenumber_cm⁻¹": 77}, "end": {"metals_about_the_emptied_site": "GaSnZn"}, "end_over_the_start_eV": {"r²SCAN": -0.89, "HSE06": -0.91, "DD-PBE0": -0.93, "HISS": -0.94, "HSE06, relaxed": -0.91}, "barrier_eV": {"r²SCAN": 0.35, "HSE06": 0.35, "DD-PBE0": 0.34, "HISS": 0.32, "HSE06, relaxed": 0.36}, "barrier's_range_across_methods": {"eV": 0.05, "percent_of_their_mean": 13}, "zero-point_change_eV": 0.01, "rates": {"100 °C": {"prefactor_THz": 4.4, "log10_of_the_rate_per_second": {"r²SCAN": 7.9, "HSE06": 7.9, "DD-PBE0": 8.0, "HISS": 8.4, "HSE06, relaxed": 7.8}, "range_in_decades": 0.6}, "250 °C": {"prefactor_THz": 4.9, "log10_of_the_rate_per_second": {"r²SCAN": 9.3, "HSE06": 9.3, "DD-PBE0": 9.4, "HISS": 9.6, "HSE06, relaxed": 9.2}, "range_in_decades": 0.4}, "400 °C": {"prefactor_THz": 5.1, "log10_of_the_rate_per_second": {"r²SCAN": 10.1, "HSE06": 10.1, "DD-PBE0": 10.2, "HISS": 10.3, "HSE06, relaxed": 10.0}, "range_in_decades": 0.3}}}, {"hop": "the vacancy moves", "saddles_on_the_way": 1, "film's_change": {"furthest_move": "O by 2.22 Å", "move_over_0.5_Å": "1 O", "bonds_broken": "1 Sn–O and 2 Zn–O", "bonds_made": "2 Zn–O"}, "saddle": {"its_unstable_mode_moves_most": "O", "moving_O's_metals": "Zn at 1.94 Å (4 O), Sn at 1.96 Å (5 O)", "atoms_within_3.5_Å_of_the_moving_O_xyz": "O 0.00 0.00 0.00; Zn 0.80 -1.73 -0.36; Sn 1.35 1.13 -0.87; Zn -2.09 0.75 -1.32; O -2.42 0.54 0.82; Sn -1.23 0.11 2.43; O -1.06 -1.78 1.78; O 2.42 -0.61 -1.13; O 0.43 2.87 -0.83; Zn -1.27 -1.97 -2.25; Zn 1.90 -1.21 2.38; O 1.77 -2.62 1.00; Zn -2.77 -1.74 0.80; O 0.73 -2.50 -2.19", "imaginary_wavenumber_cm⁻¹": 132}, "end": {"metals_about_the_emptied_site": "Sn2Zn"}, "end_over_the_start_eV": {"r²SCAN": 0.11, "HSE06": 0.07, "DD-PBE0": 0.06, "HISS": 0.08, "HSE06, relaxed": 0.08}, "barrier_eV": {"r²SCAN": 0.5, "HSE06": 0.45, "DD-PBE0": 0.45, "HISS": 0.43, "HSE06, relaxed": 0.46}, "barrier's_range_across_methods": {"eV": 0.07, "percent_of_their_mean": 15}, "zero-point_change_eV": 0.01, "rates": {"100 °C": {"prefactor_THz": 1.3, "log10_of_the_rate_per_second": {"r²SCAN": 5.4, "HSE06": 6.0, "DD-PBE0": 6.1, "HISS": 6.3, "HSE06, relaxed": 6.0}, "range_in_decades": 0.9}, "250 °C": {"prefactor_THz": 1.4, "log10_of_the_rate_per_second": {"r²SCAN": 7.3, "HSE06": 7.8, "DD-PBE0": 7.9, "HISS": 8.0, "HSE06, relaxed": 7.8}, "range_in_decades": 0.7}, "400 °C": {"prefactor_THz": 1.5, "log10_of_the_rate_per_second": {"r²SCAN": 8.4, "HSE06": 8.8, "DD-PBE0": 8.8, "HISS": 8.9, "HSE06, relaxed": 8.8}, "range_in_decades": 0.5}}}, {"hop": "the vacancy moves", "saddles_on_the_way": 2, "film's_change": {"furthest_move": "O by 2.40 Å", "move_over_0.5_Å": "1 O, 2 Zn and 1 Ga", "bonds_broken": "1 Ga–O, 1 Sn–O and 2 Zn–O", "bonds_made": "1 Ga–O, 1 Sn–O and 2 Zn–O"}, "saddle": {"its_unstable_mode_moves_most": "O", "moving_O's_metals": "Zn at 1.89 Å (4 O), Zn at 1.91 Å (4 O), Sn at 2.46 Å (6 O), Sn at 2.58 Å (6 O)", "atoms_within_3.5_Å_of_the_moving_O_xyz": "O 0.00 0.00 0.00; Zn -0.11 -0.45 1.83; Zn -1.77 -0.53 -0.47; Sn 2.27 -0.49 -0.81; O 2.26 0.66 0.85; Sn 0.95 2.18 1.00; O 1.04 2.81 -0.91; O -1.80 -1.37 -2.18; O 0.28 1.44 2.78; O 1.93 0.58 -2.47; O -0.64 1.42 -2.92; O 1.28 -1.40 2.75; O -2.77 -1.59 1.02; Zn -2.72 2.12 0.29", "imaginary_wavenumber_cm⁻¹": 108}, "end": {"metals_about_the_emptied_site": "SnZn3"}, "end_over_the_start_eV": {"r²SCAN": -0.19, "HSE06": -0.17, "DD-PBE0": -0.18, "HISS": -0.15, "HSE06, relaxed": -0.15}, "barrier_eV": {"r²SCAN": 0.51, "HSE06": 0.57, "DD-PBE0": 0.57, "HISS": 0.62, "HSE06, relaxed": 0.56}, "barrier's_range_across_methods": {"eV": 0.11, "percent_of_their_mean": 19}, "zero-point_change_eV": -0.01, "rates": {"100 °C": {"prefactor_THz": 11.0, "log10_of_the_rate_per_second": {"r²SCAN": 6.1, "HSE06": 5.4, "DD-PBE0": 5.3, "HISS": 4.7, "HSE06, relaxed": 5.5}, "range_in_decades": 1.5}, "250 °C": {"prefactor_THz": 11.0, "log10_of_the_rate_per_second": {"r²SCAN": 8.1, "HSE06": 7.6, "DD-PBE0": 7.5, "HISS": 7.1, "HSE06, relaxed": 7.6}, "range_in_decades": 1.0}, "400 °C": {"prefactor_THz": 11.0, "log10_of_the_rate_per_second": {"r²SCAN": 9.2, "HSE06": 8.8, "DD-PBE0": 8.8, "HISS": 8.4, "HSE06, relaxed": 8.8}, "range_in_decades": 0.8}}}]}, {"charge": "0", "start": {"vacant_O_site_in_the_perfect_film": {"its_metals_(and_how_many_O_each_has)": "Zn at 1.98 Å (4 O), Zn at 1.98 Å (5 O), Zn at 2.09 Å (5 O), Sn at 2.10 Å (6 O)", "Bader_charge_e": -1.29, "electron's_potential_energy_over_the_mean_at_O_eV": 0.26}, "trapped_electrons": {"of_the_highest_filled_level": "Zn with 3 O has 16% (and gains 0.42 e), Zn with 4 O has 13% (and gains 0.36 e), Sn with 5 O has 7% (and gains 0.31 e)", "closest_of_those_metals": "Zn–Zn at 2.48 Å, against 2.70 in the perfect film"}}, "search": "14 relaxations at neighbouring places, 13 NEBs and 11 saddles", "ionising": "It can give electrons to the conduction band. In r²SCAN the lowest such way found has its top 0.00 eV over the start. That is only an upper bound, and has no rate, since the band lies well over its true edge at this k-point. That way is lower than any hop that was found at this charge, so in r²SCAN it would probably ionise first.", "hops": [{"hop": "the vacancy moves", "saddles_on_the_way": 1, "at_the_highest": "a rearrangement on the way", "film's_change": {"furthest_move": "O by 2.91 Å", "move_over_0.5_Å": "1 O", "bonds_broken": "1 Ga–O, 1 Sn–O and 1 Zn–O", "bonds_made": "1 Sn–O and 2 Zn–O"}, "saddle": {"its_unstable_mode_moves_most": "O", "moving_O's_metals": "Zn at 1.86 Å (4 O), Sn at 1.96 Å (6 O)", "atoms_within_3.5_Å_of_the_moving_O_xyz": "O 0.00 0.00 0.00; Zn -1.21 -0.32 1.38; Sn -0.33 0.58 -1.85; Zn -0.17 -2.49 0.39; O 1.11 -0.85 -2.34; O 1.30 1.77 1.65; O -2.06 -1.81 0.49; Sn 2.27 -0.01 1.79; O 2.85 0.61 -0.06; O 1.40 1.72 -1.91; Ga 1.85 2.28 -0.09; O -1.98 -0.64 -2.30; O -2.77 0.80 1.54", "imaginary_wavenumber_cm⁻¹": 98}, "end": {"trapped_electrons": {"of_the_highest_filled_level": "Sn with 5 O has 24% (and gains 0.90 e), Zn with 3 O has 13% (and gains 0.21 e)", "closest_of_those_metals": "Sn–Zn at 2.70 Å, against 3.32 in the perfect film"}, "metals_about_the_emptied_site": "GaSnZn"}, "end_over_the_start_eV": {"r²SCAN": -1.69, "HSE06": -1.81, "DD-PBE0": -1.86, "HISS": -2.0, "HSE06, relaxed": -1.79}, "barrier_eV": {"r²SCAN": 0.52, "HSE06": 0.54, "DD-PBE0": 0.55, "HISS": 0.57, "HSE06, relaxed": 0.53}, "barrier's_range_across_methods": {"eV": 0.04, "percent_of_their_mean": 8}, "zero-point_change_eV": 0.0, "rates": {"100 °C": {"prefactor_THz": 8.4, "log10_of_the_rate_per_second": {"HSE06": 5.7, "DD-PBE0": 5.6, "HISS": 5.3, "HSE06, relaxed": 5.7}, "range_in_decades": 0.5}, "250 °C": {"prefactor_THz": 9.2, "log10_of_the_rate_per_second": {"HSE06": 7.8, "DD-PBE0": 7.7, "HISS": 7.5, "HSE06, relaxed": 7.8}, "range_in_decades": 0.3}, "400 °C": {"prefactor_THz": 9.5, "log10_of_the_rate_per_second": {"HSE06": 9.0, "DD-PBE0": 8.9, "HISS": 8.7, "HSE06, relaxed": 9.0}, "range_in_decades": 0.3}}, "notes": ["At the saddle, in r²SCAN, the highest filled level lies over the conduction edge or within 0.3 eV of it, so in a larger cell the band may take its electrons."]}], "notes": ["The search went on past any minimum in which its electrons stayed on the same two metals, or in the same lone pair of a Sn, Sb or Ge, and counted that as its own site.", "At the start, in r²SCAN, the highest filled level lies over the conduction edge or within 0.3 eV of it, so in a larger cell the band may take its electrons."]}], "note_on_the_runs": "A run of rough relaxations has up to four, with the time of all and the steps of the longest.", "run_times": ["rough r²SCAN relaxations of a search, in our DFT code, 8 runs (164 atoms): 313 to 1,349 s each on 4 vCPUs (AMD EPYC, Intel Xeon).", "rough r²SCAN bands, with their saddles and descents, in our DFT code, 35 runs (164 atoms): 214 to 4,528 s each on 4 vCPUs (AMD EPYC, Intel Xeon).", "r²SCAN saddle search and single point, in our DFT code, 4 runs (164 atoms): 228 to 542 s each on 8 vCPUs (AMD EPYC, Intel Xeon).", "single points in HSE06, DD-PBE0, HISS, with the search for lower states, in our DFT code, 7 runs (164 atoms): 612 to 1,020 s each on 16 vCPUs (AMD EPYC, Intel Xeon).", "HSE06 saddle search and single point, in our DFT code, 4 runs (164 atoms): 820 to 2,163 s each on 16 vCPUs (AMD EPYC, Intel Xeon).", "r²SCAN relaxation and single point, in our DFT code, 5 runs (164 atoms): 199 to 436 s each on 8 vCPUs (AMD EPYC, Intel Xeon).", "HSE06 relaxation and single point, in our DFT code, 4 runs (164 atoms): 354 to 485 s each on 16 vCPUs (AMD EPYC).", "the whole cell's rough r²SCAN force constants, by finite differences, in our DFT code, 6 runs (164 atoms): 174 to 248 s each on one H100.", "single points in HSE06, DD-PBE0, HISS, with the search for lower states, in our DFT code (164 atoms): 3,643 s on 32 vCPUs (Intel Xeon)."]}